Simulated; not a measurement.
{"series": "O at the grain boundaries of Rh (fcc)", "what_changes": "the boundary", "about": "These values are gathered from the members' own records, and the series may have further members that aren't given here. A pair of members is compared in the methods that have both. The methods disagree on it if two put it in opposite orders, each by more than any stated margin, and it's otherwise too close to tell if one is within that margin. Signs are counted likewise. A percentage is null where the mean size is within the margin. Agreement between methods doesn't show that they're right.", "quantities": [{"quantity": "segregation energy, in eV: the guest's lowest form at the boundary less its lowest in the bulk, so negative where it's bound", "methods_and_checks": ["r²SCAN relaxations, from a learned potential's search, with the other methods as single points on those structures, scaled to their own lattices. They're at 0 K, with one guest in a small periodic cell. In our tests on 14 cases in metals, twice the area moved the lowest segregation energy by 0.04 eV on average (6% of the mean size, and at most 0.20 eV), and the change in the work of separation by 0.05 eV on average (5% of the mean size, and at most 0.39 eV). Harder searches on other potentials found a form over 0.05 eV lower, in the bulk or at the boundary, in none of 40 random cases, and on the faces in 1 of 40. This sort missed its lab check, of segregation energies in metals. Differences between guests' enthalpies in one metal were off by 0.43 eV, or 139% of their measured size. The median of three of our higher-energy boundaries stood for a polycrystal. Ours is the lowest site's energy at 0 K, while a measurement is made hot, and averages over many sites."], "members": [{"member": "Σ3 (111)[1-10] symmetric tilt boundary", "r²SCAN": -0.04, "PBEsol": -0.04, "RPBE": -0.03}, {"member": "Σ11 (113)[1-10] symmetric tilt boundary", "r²SCAN": -0.64, "PBEsol": -0.71, "RPBE": -0.55}, {"member": "Σ3 (112)[1-10] symmetric tilt boundary", "r²SCAN": -1.0, "PBEsol": -1.14, "RPBE": -0.9}, {"member": "Σ9 (221)[1-10] symmetric tilt boundary", "r²SCAN": -0.99, "PBEsol": -1.23, "RPBE": -0.96}, {"member": "Σ5 (001) twist boundary", "r²SCAN": -1.34, "PBEsol": -1.49, "RPBE": -1.27}, {"member": "Σ9 (114)[1-10] symmetric tilt boundary", "r²SCAN": -1.24, "PBEsol": -1.3, "RPBE": -1.13}, {"member": "Σ7 (321)[-111] symmetric tilt boundary", "r²SCAN": -1.0, "PBEsol": -1.22, "RPBE": -0.94}, {"member": "Σ5 (210)[001] symmetric tilt boundary", "r²SCAN": -1.5, "PBEsol": -1.65, "RPBE": -1.38}, {"member": "Σ5 (310)[001] symmetric tilt boundary", "r²SCAN": -1.35, "PBEsol": -1.53, "RPBE": -1.27}], "agreement": {"margin": 0.05, "all methods": {"on_each_member's_sign": {"agree": 8, "disagree": 0, "too_close_to_tell": 1}, "on_each_pair's_order": {"agree": 32, "disagree": 0, "too_close_to_tell": 4}}, "PBEsol against r²SCAN": {"on_each_member's_sign": {"agree": 8, "disagree": 0, "too_close_to_tell": 1}, "on_each_pair's_order": {"agree": 32, "disagree": 0, "too_close_to_tell": 4}, "mean_difference": -0.134, "mean_absolute_difference_as_percent_of_the_mean_size": 13.3, "mean_absolute_difference_in_changes_between_members_as_percent_of_their_mean_size": 18.7}, "RPBE against r²SCAN": {"on_each_member's_sign": {"agree": 8, "disagree": 0, "too_close_to_tell": 1}, "on_each_pair's_order": {"agree": 32, "disagree": 0, "too_close_to_tell": 4}, "mean_difference": 0.0744, "mean_absolute_difference_as_percent_of_the_mean_size": 7.4, "mean_absolute_difference_in_changes_between_members_as_percent_of_their_mean_size": 8.8}}}, {"quantity": "change in the ideal work of separation, in eV for each guest, when the boundary is parted into two free faces, with the guest in its lowest form on or just under either face", "methods_and_checks": ["r²SCAN relaxations, from a learned potential's search, with the other methods as single points on those structures, scaled to their own lattices. They're at 0 K, with one guest in a small periodic cell. In our tests on 14 cases in metals, twice the area moved the lowest segregation energy by 0.04 eV on average (6% of the mean size, and at most 0.20 eV), and the change in the work of separation by 0.05 eV on average (5% of the mean size, and at most 0.39 eV). Harder searches on other potentials found a form over 0.05 eV lower, in the bulk or at the boundary, in none of 40 random cases, and on the faces in 1 of 40. This sort passed its lab check, of the sign of a guest's effect on cohesion in metals. Most of those measurements are loose, and the size of the change is unchecked."], "members": [{"member": "Σ3 (111)[1-10] symmetric tilt boundary", "note": "In r²SCAN, on the faces, the cell without the guest is magnetic, which may be an artefact.", "r²SCAN": -3.19, "PBEsol": -3.53, "RPBE": -3.23}, {"member": "Σ11 (113)[1-10] symmetric tilt boundary", "r²SCAN": -2.71, "PBEsol": -3.0, "RPBE": -2.91}, {"member": "Σ3 (112)[1-10] symmetric tilt boundary", "r²SCAN": -2.35, "PBEsol": -2.58, "RPBE": -2.57}, {"member": "Σ9 (221)[1-10] symmetric tilt boundary", "note": "In r²SCAN, on the faces, the cell without the guest is magnetic, which may be an artefact.", "r²SCAN": -2.32, "PBEsol": -2.46, "RPBE": -2.39}, {"member": "Σ5 (001) twist boundary", "r²SCAN": -1.9, "PBEsol": -2.07, "RPBE": -1.88}, {"member": "Σ9 (114)[1-10] symmetric tilt boundary", "note": "In r²SCAN, on the faces, the cell without the guest is magnetic, which may be an artefact. So its faces are metastable, and the value of a guest that disturbs them is unsure by up to about 0.5 eV.", "r²SCAN": -2.11, "PBEsol": -2.34, "RPBE": -2.18}, {"member": "Σ7 (321)[-111] symmetric tilt boundary", "note": "In r²SCAN, on the faces, the cell without the guest is magnetic, which may be an artefact.", "r²SCAN": -2.3, "PBEsol": -2.46, "RPBE": -2.41}, {"member": "Σ5 (210)[001] symmetric tilt boundary", "note": "In r²SCAN, on the faces, the cell without the guest is magnetic, which may be an artefact.", "r²SCAN": -1.9, "PBEsol": -2.1, "RPBE": -2.01}, {"member": "Σ5 (310)[001] symmetric tilt boundary", "r²SCAN": -2.1, "PBEsol": -2.26, "RPBE": -2.17}], "agreement": {"margin": 0.05, "all methods": {"on_each_member's_sign": {"agree": 9, "disagree": 0}, "on_each_pair's_order": {"agree": 31, "disagree": 0, "too_close_to_tell": 5}}, "PBEsol against r²SCAN": {"on_each_member's_sign": {"agree": 9, "disagree": 0}, "on_each_pair's_order": {"agree": 31, "disagree": 0, "too_close_to_tell": 5}, "mean_difference": -0.213, "mean_absolute_difference_as_percent_of_the_mean_size": 9.2, "mean_absolute_difference_in_changes_between_members_as_percent_of_their_mean_size": 16.7}, "RPBE against r²SCAN": {"on_each_member's_sign": {"agree": 9, "disagree": 0}, "on_each_pair's_order": {"agree": 31, "disagree": 0, "too_close_to_tell": 5}, "mean_difference": -0.0967, "mean_absolute_difference_as_percent_of_the_mean_size": 4.4, "mean_absolute_difference_in_changes_between_members_as_percent_of_their_mean_size": 18.8}}}]}